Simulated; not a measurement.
{"formula": "Na3BiV2O8", "space_group": "P2_1/c", "property": "Bader charges", "method": {"name": "r²SCAN, with Bader's analysis of the density", "program": "our DFT code", "known_error": "In our tests on over 100 crystals, our DFT code's and VASP's mean charges of an element differed by 0.01 e in the median, and by about 0.3 e at most, in perchlorates, where our DFT code's match a calculation with all the electrons."}, "notes": ["Sites are numbered by element in the order of the structure's list, and are given only where an element's atoms differ by 0.05 e or more.", "A Bader charge is not an oxidation state: in a salt it's usually smaller, and in an alloy it also counts how the atoms share the space.", "Our own script averages the atoms' charges, and gives any maximum of the density on a bond between two like atoms of a non-metal or metalloid to those atoms.", "The values leave out spin–orbit coupling.", "The remaining notes are on the crystal's structure and ground state.", "With spin–orbit coupling a gap in r²SCAN is usually too narrow, so it needn't be nearer the real one than the gap without."], "structure": {"cell": {"a": 5.48, "b": 9.961, "c": 8.886, "beta": 125.98}, "sites": [["Na", "2a", 0, 0, 0], ["Na", "4e", 0.3019, 0.1396, 0.7979], ["Bi", "2d", 0.5, 0, 0.5], ["V", "4e", 0.211, 0.682, 0.2212], ["O", "4e", 0.1225, 0.1294, 0.4785], ["O", "4e", 0.185, 0.6463, 0.7484], ["O", "4e", 0.2596, 0.5989, 0.3996], ["O", "4e", 0.5104, 0.6436, 0.2112]], "relaxed_in": "r²SCAN", "starting_structure": "a guess, made by putting other elements into another crystal's structure, and relaxing or resizing it with learned potentials"}, "values": {"mean_charges_e": {"Na": 0.89, "Bi": 2.07, "V": 2.24, "O": -1.15}, "charges_of_unlike_sites_e": {"O1": -1.14, "O2": -1.2, "O3": -1.09, "O4": -1.17}, "mean_basin_volumes_Å3": {"Na": 8.8, "Bi": 17.6, "V": 7.6, "O": 17.1}}, "ground_state": {"method": "r²SCAN", "program": "our DFT code", "energy_above_hull_meV_per_atom": 0, "magnetic_order": "none"}, "notes_on_the_results": {"notes": ["The remaining notes are on the crystal's structure and ground state.", "Without spin–orbit coupling, a wide gap in r²SCAN of an oxide of Bi is typically within about 10% of the measured edge of absorption."]}, "run_times": {"this_property": ["Our DFT code, r²SCAN single point with Bader charges (28 atoms, 108 k-points): 15 s on 16 vCPUs (Intel Xeon)."]}}